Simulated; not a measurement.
{"capacitor": "A film of wurtzite Al₀.₆₇Sc₀.₃₃N (0001), 8 cation planes thick, at the polar bulk's lattice, between Ir(111) electrodes, polarised upwards, with one N moved from the film's outermost layer into the electrode at the top face", "model": "It's a periodic stack at 0 K, which starts as one domain with abrupt, coherent interfaces, though the search may move their outermost anions. One slab of the electrode joins the film's top to the next image's bottom, which shorts the capacitor. The cell's area is 55.3 Å², each plane has 6 of the film's cations, and the electrodes are strained onto it. The alloy is one ordered arrangement, with the same composition in every layer, and its rarer cations in zigzag chains of neighbours across the film, so its gap can differ from a random alloy's. Unless a change is named, the film starts stoichiometric, in whole bilayers. Polarisation is counted from the flat, layered form's, so it points to the metal-polar face.", "method": "Plane-wave PAW DFT in VASP 6.6.1 at 520 eV, with 3 irreducible k-points, Gaussian smearing of 0.15 eV and no spin. For each face the learned potential PET-MAD proposed structures, from a basin-hopping search of the registry and the outermost atoms' places, at one orientation of the electrode. Where it found several low ones, they were ranked by three DFT steps each, in a film of 6 cation planes whose middle was held as in the bulk. The whole stack's atoms and its third cell vector were then relaxed in r²SCAN+rVV10, with PET-MAD proposing the steps. Every other method is a single point on that structure. In that relaxed stack PET-MAD tried 6 anions to take and 24 places for the atom. After three DFT steps its best starts had 0.01 eV and 0.00 eV over the one that was relaxed in r²SCAN+rVV10, as a neutral cell. The defect repeats every 55 Å² (1.8×10¹⁴ cm⁻²), with its nearest image 5.6 Å away. A defect can trade electrons with the electrodes, and a charged one is then a sheet of charge, which can cost more than a dilute one would. No atom enters or leaves the cell. Where atoms took each other's sites, the defect is given where it ended. The emptied site is carried with the cation planes beside it. The bands' shifts are those of the electrostatic potential at the cations. A barrier is the distance from the Fermi level to the film's band edge, extrapolated to its outermost cations along the straight line of the electrostatic potential at its middle's atoms, whose slope is the field. In a polar (001) fluorite that line is fitted with a tail from each face, which falls to 31% a plane, so its field is the one that the middle would have without the faces' distortions. r²SCAN+rVV10's edges are those of a crystal that repeats the film's middle, on a Γ-centred mesh and without spin–orbit coupling. A layer's offset is null where it lacks a fifth or more of the bulk's anions.", "known_errors": "These energies have no measured values to be checked against. Faces of nearly the same energy can have very different barriers, and the search can miss a lower one. Between HfO₂, Hf₀.₅Zr₀.₅O₂ and ZrO₂ on one electrode, beyond the usual shift between those films, 30% of the barriers differed by over 0.25 eV (14% of their mean), and the worst by 2.5 eV, which can reverse the change on switching. So such a difference may come from the face that was found, and not from the film or electrode.", "numerical_checks": "The relaxation took 4 DFT points, and left a largest force of 0.023 eV/Å. A single point with spin ended with no moment over 0.05 µB.", "the_film's_bulk": {"lattice": "stress-free", "atoms_in_its_cell": 12, "that_cell's_r²SCAN+rVV10_edges_A": [5.636, 5.657, 4.96], "angles_deg": [90.0, 90.0, 119.9], "gaps_eV": {"r²SCAN+rVV10": 3.28, "PBEsol": 2.8, "LDA": 2.75, "RPBE": 2.94, "TASK": 3.93, "HSE06": 4.2}, "the_polar_phase's_r²SCAN+rVV10_polarisation_across_the_film_uC_per_cm2": 106.3, "its_PBEsol_optical_permittivity": 5.7}, "the_electrodes": {"crystal": "fcc Ir", "face": "Ir(111)", "r²SCAN+rVV10_bulk_a_b_c_A": [3.847, 3.847, 3.847], "principal_strains_to_fit_the_film_percent": [4.1, 3.6], "atomic_planes": 5, "atoms_in_its_first_plane": {"Ir": 8}}, "energy_to_make_it_eV": {"r²SCAN+rVV10": 3.26, "PBEsol": 2.95, "LDA": 2.91, "RPBE": 3.19, "the_methods_agree_in_sign": "yes", "PBEsol_on_a_finer_k-mesh": 2.95}, "without_the_defect": {"outcome": "It stays polar, with 101% of the bulk's polarisation across its middle.", "r²SCAN+rVV10_barriers_at_the_bottom_and_top_eV": {"for_electrons": [1.74, 1.99], "for_holes": [1.58, 1.32]}, "r²SCAN+rVV10_upward_field_MV_per_cm": 1.5}, "r²SCAN+rVV10_surroundings": {"the_emptied_site": {"height_above_the_bottom_cation_plane_A": 17.18, "its_nearest_atoms_before_A": "Al 1.92; Al 1.92; Sc 2.15; Sc 2.22; Ir 2.62", "and_after_A": "Al 2.05; Al 2.05; Ir 2.09; Sc 2.19; Sc 2.66"}, "the_moved_or_added_atom": {"height_above_the_bottom_cation_plane_A": 21.32, "its_nearest_atoms_A": "Ir 1.97; Ir 1.97; Ir 1.97; Ir 2.05", "Bader_charge_e": -0.83, "depth_past_the_electrode's_first_plane_of_metal_A": 1.44}, "electrons_that_the_electrode's_own_atoms_gain_at_the_bottom_and_top_by_Bader": [0.05, 0.54], "cation_planes_from_the_bottom": {"height_A": [0.0, 2.51, 4.98, 7.46, 9.94, 12.42, 14.88, 17.56], "cations'_offset_above_their_layer's_anions_A": [0.46, 0.5, 0.49, 0.49, 0.5, 0.49, 0.49, 0.65], "that_offset_in_the_bulk_A": [0.5, 0.5, 0.5, 0.5, 0.5, 0.5, 0.5, 0.5], "states_at_the_Fermi_level_per_eV_and_cation": [0.042, 0.003, 0.0006, 9e-05, 0.00018, 0.0008, 0.0075, 0.037], "cations'_mean_Bader_charge_e": [2.22, 2.22, 2.22, 2.23, 2.23, 2.22, 2.22, 2.1], "that_offset_without_the_defect_A": [0.47, 0.52, 0.51, 0.51, 0.51, 0.51, 0.52, 0.54], "the_defect's_shift_of_the_bands_against_the_Fermi_level_eV": [-0.04, -0.11, -0.17, -0.26, -0.39, -0.4, -0.25, -0.24]}}, "r²SCAN+rVV10_structure": {"formula": "Sc16N48Al32Ir40", "cell_A": [[5.636, 0.0, 0.0], [0.0, 9.81, 0.0], [2.699, -3.301, 31.211]], "only_these_atoms_are_printed": "those within 4.5 Å of the defect", "the_emptied_site_x_y_z_A": [2.64, 4.88, 17.18], "atoms_x_y_z_A": "N 1.77 3.09 14.33; N 1.77 6.68 14.33; N 4.83 4.88 14.49; Sc 2.75 4.88 14.52; Al 5.63 3.20 14.96; Al 5.63 6.56 14.96; Al 2.81 1.65 14.97; Al 2.81 8.11 14.97; N 0.09 3.11 16.83; N 0.09 6.66 16.83; N 2.89 1.77 16.84; N 2.89 7.99 16.84; Sc 4.80 4.88 17.50; Al 4.66 8.09 17.52; Al 4.66 1.68 17.53; Al 1.80 6.69 17.65; Al 1.80 3.07 17.66; Ir 2.59 4.89 19.27; Ir 4.09 7.35 19.94; Ir 4.08 2.35 19.95; Ir 1.20 7.40 19.97; Ir 1.23 2.31 19.98; Ir 5.49 4.87 19.98; N 2.63 4.90 21.32; Ir 5.45 6.49 22.11; Ir 4.18 3.98 22.12; Ir 2.60 6.69 22.12; Ir 2.66 1.57 22.14; Ir 4.08 8.94 22.15; Ir 1.22 9.02 22.15; Ir 5.43 1.55 22.15; Ir 1.15 3.89 22.15; Ir 1.22 5.67 24.29; Ir 4.04 5.70 24.30; Ir 2.64 3.23 24.31; Ir 2.64 8.16 24.32; Ir 5.44 3.20 24.34"}, "run_times": ["r²SCAN+rVV10 relaxation of the film's bulk crystal in VASP (12 atoms): 1,844 s on 32 vCPUs (AMD EPYC).", "r²SCAN+rVV10, PBEsol, LDA, RPBE, TASK band edges of the film's bulk crystal in VASP (12 atoms): 82 s on 32 vCPUs (Intel Xeon).", "HSE06 band edges of the film's bulk crystal in VASP (12 atoms): 927 s on 32 vCPUs (AMD EPYC).", "r²SCAN+rVV10 Berry phases and PBEsol optical permittivity of the film's bulk crystal in VASP (12 atoms): 672 s on 32 vCPUs (AMD EPYC).", "r²SCAN+rVV10 relaxation of an electrode's bulk crystal in VASP (4 atoms): 359 s on 16 vCPUs (AMD EPYC).", "search for an interface's structure with the learned potential PET-MAD, 2 runs (88 atoms): 333 to 373 s each on 32 vCPUs (AMD EPYC, Intel Xeon).", "first relaxation of a capacitor with the learned potential PET-MAD, 7 runs (112 to 136 atoms): 15 to 21 s each on 8 vCPUs (AMD EPYC, Intel Xeon).", "r²SCAN+rVV10 relaxation of a capacitor in VASP, with steps from PET-MAD, 9 runs (112 to 136 atoms): 1,382 to 2,958 s each on 32 vCPUs (AMD EPYC, Intel Xeon).", "search for a defect's site with the learned potential PET-MAD (136 atoms): 225 s on 32 vCPUs (AMD EPYC).", "r²SCAN+rVV10 single point of a capacitor in VASP, with Bader charges by critic2, 2 runs (136 atoms): 878 to 1,012 s each on 32 vCPUs (AMD EPYC, Intel Xeon).", "PBEsol, LDA, RPBE single points of a capacitor in VASP, 2 runs (136 atoms): 1,047 to 1,057 s each on 32 vCPUs (AMD EPYC).", "PBEsol single point of a capacitor in VASP, 2 runs (136 atoms): 1,101 to 1,263 s each on 32 vCPUs (Intel Xeon).", "r²SCAN+rVV10 single point of a capacitor with spin in VASP, 2 runs (136 atoms): 1,452 to 1,547 s each on 32 vCPUs (Intel Xeon).", "TASK single point of a capacitor in VASP (136 atoms): 860 s on 32 vCPUs (Intel Xeon).", "r²SCAN+rVV10 band edges and Berry phase of a crystal that repeats the film's middle in VASP (12 atoms): 111 s on 32 vCPUs (Intel Xeon)."]}